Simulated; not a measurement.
{"material": "Pnma Cs₂S(001) on Pna2₁ BiInO₃(100)", "family": "junctions of semiconductors and insulators", "design": {"substrate": "BiInO3", "film": "Cs2S", "fit": 1}, "method": "One abrupt interface between two stoichiometric slabs in vacuum, at 0 K, with the film strained to the substrate. Indices are on the axes of each space group's standard setting. Each crystal was relaxed beforehand in r²SCAN+rVV10 in VASP. The learned potential PET-MAD ranked its faces and endings, and with D3 chose the arrangement, and but for magnetic metals and some other magnets set the film's thinning and inner displacements and each slab's far face, which DFT holds as they are. r²SCAN+rVV10 in our DFT code (PAW, 480 eV, dipole correction) relaxed up to 6 Å on each side of the interface, and the same atoms of each slab alone, for up to three pairs of endings. The values are those of the pair with the highest work of separation less the cost of its two cuts, which is the potential's less what the bare slabs gain in DFT. Band edges are those of the unstrained bulk crystals in HSE06, plus any spin–orbit shift, lined up by the atoms' potentials in each slab's middle, and followed to the interface along any field there. The spin–orbit shifts of BiInO₃ are HSE06's own, on that build. They're how far the whole zone's edges move, against the mean potential, when the coupling is turned on. The spin–orbit shifts of Cs₂S are from r²SCAN in VASP.", "check_against_measurements": {"summary": "The valence offsets were compared with published measurements on 103 pairs, whatever face was measured, and the conduction offsets on 40, many of them derived from measured gaps. They were 0.91 and 0.93 eV off (root mean square). Half of the valence offsets were within 0.38 eV, but 19 missed by over 1 eV, and the worst by 3.9 eV. Sorted afterwards, those with a face that is said to be made neutral by a partly filled plane, or with a warning of a field, did no better than predicting no change, and those with a gap of over 6 eV were about 1.2 eV off. The work and the dipole are unchecked. About a fifth of the library was added after this comparison: most of its magnets, ordered alloys and semimetals, every crystal of over 24 atoms, and those with Pr, Nd or a noble gas.", "properties": {"valence offset": {"bar": "missed, with a mean error in a change of 0.92 eV, against a bar of 0.35 and 1.76 for predicting no change", "least_change_taken_as_resolved": "0.95 eV"}, "conduction offset": {"bar": "missed, with a mean error in a change of 0.70 eV, against a bar of 0.35 and 1.42 for predicting no change", "least_change_taken_as_resolved": "0.95 eV"}}}, "warnings": ["Nothing tests how far the two crystals would react in time, or whether this interface could be grown. Other faces, endings or oxygen contents can give very different values."], "caution": "Some of these results are doubtful; see the notes after them.", "substrate": {"formula": "BiInO3", "space_group": "Pna2_1", "lattice_lengths_A": [5.972, 5.618, 8.322], "face": "(100)", "cells_in_the_ending": 1, "outer_planes_before_relaxing": "O₂, BiO at 0.9 Å, In₂O at 1.3 Å, Bi at 1.6 Å", "on_the_relaxed_bare_face": "each element's outermost atom lies at a depth of 0.0 Å for O, 0.5 Å for Bi and 1.1 Å for In", "hse06_gap_eV": 3.68, "r2scan_rvv10_gap_without_spin_orbit_coupling_eV": 3.42, "spin_orbit_coupling_included": true, "bare_ionisation_energy_eV": 6.91, "bare_electron_affinity_eV": 3.23}, "film": {"formula": "Cs2S", "space_group": "Pnma", "lattice_lengths_A": [8.469, 5.354, 10.415], "face": "(001)", "cells_in_the_ending": 1, "outer_planes_before_relaxing": "Cs, S at 0.7 Å, Cs at 1.1 Å, Cs at 2.6 Å", "on_the_relaxed_bare_face": "each element's outermost atom lies at a depth of 0.0 Å for Cs and 0.9 Å for S", "note": "The lattice lengths are the unstrained crystal's, and the bare levels the strained film's.", "hse06_gap_eV": 3.22, "r2scan_rvv10_gap_without_spin_orbit_coupling_eV": 2.75, "spin_orbit_coupling_included": true, "bare_ionisation_energy_eV": 3.4, "bare_electron_affinity_eV": 0.19}, "fit": "1 cell of Cs₂S(001) on 1 of BiInO₃(100), with [010] along [010], in 46.8 Å² and 94 atoms; the film is strained by +4.9% and −1.7% in the plane and −1.3% along its normal", "values": {"valence_offset_eV": 0.92, "conduction_offset_eV": 0.46, "work_of_separation_J_per_m2": 0.84, "shortest_distance_across_A": 2.61, "interface_dipole_eV": -2.59, "alignment": "staggered (type II), with the lower conduction edge in BiInO₃ and the higher valence edge in Cs₂S"}, "standard_errors": {}, "definitions": {"valence_offset_eV": "The film's valence edge less the substrate's.", "conduction_offset_eV": "The film's conduction edge less the substrate's.", "work_of_separation_J_per_m2": "The energy to part the interface into two relaxed slabs, with the film still strained.", "shortest_distance_across_A": "The shortest distance between an atom of the substrate and one of the film.", "interface_dipole_eV": "How far joining raises the film's levels against the substrate's, from where a common vacuum level puts them."}, "search": ["the learned potential PET-MAD, with D3's dispersion, relaxed 32 placings, and has a work of separation of 0.83 J/m² for this one", "BiInO₃ ends, before relaxing and in one cell of its face, in O₂, BiO at 0.9 Å, In₂O at 1.3 Å, Bi at 1.6 Å", "Cs₂S ends, before relaxing and in one cell of its face, in Cs, S at 0.7 Å, Cs at 1.1 Å, Cs at 2.6 Å"], "other_endings": [], "bonding": "shortest distance across 2.61 Å (S–Bi, the film's atom first); contacts within 1.17 times their covalent radii and 0.7 Å of both atoms' shortest: S–Bi 2.1 per nm² at 2.61 Å, Cs–O 10.7 per nm² at 2.81–3.44 Å, Cs–In 2.1 per nm² at 3.34 Å", "structure": {"cell_A": [[5.618, 0.0, 0.0], [0.0, 8.322, 0.0], [0.0, 0.0, 56.0]], "symbols": "O O Bi O In In O Bi O O O O Bi O In In O Bi O O O O Bi O In In O Bi O O O O Bi O In In O Bi O O O O Bi O In In O Bi O O O O Bi O In In O Bi O O O O Bi O In In O Bi O O Cs S Cs Cs S Cs Cs S Cs Cs S Cs Cs S Cs Cs S Cs Cs S Cs Cs S Cs", "substrate_atoms": 70, "positions_from_the_learned_potential_A": [[3.83, 5.84, 7.62], [3.94, 1.86, 7.69], [3.04, 0.0, 8.15], [0.73, 3.95, 8.31], [5.56, 5.93, 8.74], [0.02, 2.03, 8.81], [4.98, 8.03, 9.0], [2.85, 4.31, 8.8], [1.87, 6.19, 9.58], [1.8, 1.15, 9.7], [4.52, 5.35, 10.5], [4.77, 1.95, 10.76], [5.58, 8.25, 11.31], [2.13, 3.85, 11.3], [2.78, 5.98, 11.62], [2.78, 1.85, 11.58], [3.44, 8.02, 11.9], [5.61, 4.11, 12.03], [0.9, 6.11, 12.62], [1.09, 1.2, 12.85], [3.9, 5.37, 13.38], [3.71, 1.94, 13.63], [2.82, 8.31, 14.26], [0.64, 3.87, 14.33], [5.62, 6.02, 14.61], [0.0, 1.86, 14.61], [4.98, 8.03, 14.89], [2.8, 4.15, 14.96], [1.91, 6.1, 15.59], [1.72, 1.2, 15.84], [4.52, 5.37, 16.37], [4.72, 1.94, 16.62], [5.61, 8.31, 17.25], [2.17, 3.87, 17.32], [2.81, 6.02, 17.6], [2.81, 1.86, 17.6], [3.45, 8.03, 17.88], [0.01, 4.15, 17.95], [0.9, 6.1, 18.58], [1.09, 1.2, 18.83], [3.9, 5.37, 19.35], [3.71, 1.94, 19.6], [2.82, 8.31, 20.23], [0.64, 3.87, 20.31], [5.62, 6.02, 20.58], [0.0, 1.86, 20.58], [4.98, 8.03, 20.86], [2.8, 4.15, 20.93], [1.91, 6.1, 21.56], [1.72, 1.2, 21.81], [4.52, 5.37, 22.34], [4.72, 1.97, 22.58], [5.58, 8.3, 23.14], [2.13, 3.89, 23.29], [2.79, 6.02, 23.61], [2.81, 1.88, 23.56], [3.45, 8.04, 23.82], [5.54, 4.2, 23.93], [0.87, 6.11, 24.53], [1.08, 1.2, 24.71], [3.91, 5.38, 25.34], [3.7, 1.92, 25.58], [2.73, 0.07, 26.23], [0.33, 3.84, 26.69], [5.47, 6.2, 26.43], [0.01, 1.74, 26.41], [4.78, 8.12, 27.09], [2.23, 4.13, 27.56], [1.55, 6.15, 27.59], [1.69, 1.41, 27.66], [4.53, 6.67, 48.38], [1.72, 0.03, 47.43], [1.72, 3.4, 47.52], [4.53, 1.01, 45.72], [4.52, 4.41, 45.59], [1.72, 6.47, 44.68], [1.72, 2.33, 43.22], [4.53, 0.17, 42.51], [4.53, 5.06, 42.16], [1.72, 7.56, 40.65], [1.72, 4.13, 40.31], [4.53, 1.96, 39.59], [4.53, 6.12, 38.09], [1.72, 8.29, 37.36], [1.72, 3.4, 37.02], [4.53, 0.9, 35.52], [4.53, 4.33, 35.18], [1.72, 6.5, 34.45], [1.7, 2.19, 32.99], [4.48, 0.1, 32.31], [4.55, 5.14, 31.84], [1.6, 7.63, 29.98], [1.73, 3.99, 30.15], [4.5, 1.94, 29.55]], "relaxed_positions_A": [[3.83, 5.84, 7.62], [3.94, 1.86, 7.69], [3.04, 0.0, 8.15], [0.73, 3.95, 8.31], [5.56, 5.93, 8.74], [0.02, 2.03, 8.81], [4.98, 8.03, 9.0], [2.85, 4.31, 8.8], [1.87, 6.19, 9.58], [1.8, 1.15, 9.7], [4.52, 5.35, 10.5], [4.77, 1.95, 10.76], [5.58, 8.25, 11.31], [2.13, 3.85, 11.3], [2.78, 5.98, 11.62], [2.78, 1.85, 11.58], [3.44, 8.02, 11.9], [5.61, 4.11, 12.03], [0.9, 6.11, 12.62], [1.09, 1.2, 12.85], [3.9, 5.37, 13.38], [3.71, 1.94, 13.63], [2.82, 8.31, 14.26], [0.64, 3.87, 14.33], [5.62, 6.02, 14.61], [0.0, 1.86, 14.61], [4.98, 8.03, 14.89], [2.8, 4.15, 14.96], [1.91, 6.1, 15.59], [1.72, 1.2, 15.84], [4.52, 5.37, 16.37], [4.72, 1.94, 16.62], [5.61, 8.31, 17.25], [2.17, 3.87, 17.32], [2.81, 6.02, 17.6], [2.81, 1.86, 17.6], [3.45, 8.03, 17.88], [0.01, 4.15, 17.95], [0.9, 6.1, 18.58], [1.09, 1.2, 18.83], [3.9, 5.37, 19.35], [3.71, 1.94, 19.6], [2.82, 8.31, 20.23], [0.64, 3.87, 20.31], [5.62, 6.02, 20.58], [0.0, 1.86, 20.58], [4.98, 8.03, 20.86], [2.8, 4.15, 20.93], [1.91, 6.1, 21.56], [1.72, 1.2, 21.81], [4.52, 5.37, 22.34], [4.71, 1.95, 22.57], [5.56, 8.31, 23.15], [2.15, 3.89, 23.27], [2.79, 6.02, 23.61], [2.8, 1.88, 23.56], [3.44, 8.05, 23.81], [5.53, 4.23, 23.93], [0.88, 6.1, 24.55], [1.07, 1.21, 24.71], [3.96, 5.39, 25.29], [3.71, 1.9, 25.57], [2.73, 0.08, 26.24], [0.27, 3.85, 26.79], [5.48, 6.19, 26.44], [0.01, 1.75, 26.41], [4.78, 8.12, 27.09], [2.19, 4.12, 27.63], [1.55, 6.15, 27.61], [1.71, 1.43, 27.66], [4.53, 6.62, 48.39], [1.71, -0.03, 47.43], [1.71, 3.35, 47.53], [4.52, 0.95, 45.73], [4.52, 4.35, 45.6], [1.71, 6.42, 44.69], [1.72, 2.28, 43.23], [4.53, 0.11, 42.51], [4.53, 5.01, 42.17], [1.72, 7.5, 40.66], [1.72, 4.08, 40.32], [4.53, 1.91, 39.6], [4.52, 6.07, 38.09], [1.71, 8.24, 37.37], [1.72, 3.34, 37.02], [4.52, 0.85, 35.53], [4.52, 4.28, 35.18], [1.71, 6.44, 34.46], [1.7, 2.16, 33.06], [4.47, 0.07, 32.31], [4.52, 5.11, 31.88], [1.6, 7.64, 30.0], [1.71, 3.98, 30.2], [4.51, 1.92, 29.56]], "largest_force_eV_per_A": 0.049}, "notes_on_the_results": {"warnings": ["The comparison with measurements had no search of the whole zone, and took every spin–orbit shift from r²SCAN, so it doesn't test how the edges of BiInO₃ are found here."]}, "run_times": ["structure search with the learned potential PET-MAD and D3 (94 atoms): 319 s on 16 vCPUs (AMD EPYC).", "r²SCAN+rVV10 potentials and edges of a bulk crystal in our DFT code, 2 runs (12 to 20 atoms): 10 to 11 s each on 16 vCPUs (AMD EPYC).", "HSE06 band edges of a bulk crystal in our DFT code (20 atoms): 13 s on 60 vCPUs (AMD EPYC).", "HSE06 band edges of a bulk crystal in our DFT code (12 atoms): 7 s on 16 vCPUs (AMD EPYC).", "r²SCAN+rVV10 relaxation of a slab in our DFT code, 3 runs (24 to 94 atoms): 25 to 414 s each on 16 vCPUs (AMD EPYC, Intel Xeon).", "r²SCAN+rVV10 single point of a slab in our DFT code, 3 runs (24 to 94 atoms): 14 to 104 s each on 16 vCPUs (AMD EPYC).", "HSE06 band edges of BiInO₃, at listed points and over the zone, in our DFT code (20 atoms): 39 s on 16 vCPUs (Intel Xeon).", "HSE06 band edges of BiInO₃ over the zone, without and with spin–orbit coupling, each started from r²SCAN, in our DFT code (20 atoms): 426 s on 16 vCPUs (Intel Xeon).", "HSE06 band edges of Cs₂S, at listed points and over the zone, in our DFT code (12 atoms): 17 s on 16 vCPUs (AMD EPYC)."]}